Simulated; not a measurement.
{"material": "amorphous As₄₃Si₉Te₄₈", "family": "chalcogenide glasses", "design": {"Ge": 0, "As": 43, "Sb": 0, "Si": 9, "Ga": 0, "chalcogens": {"Te": 100}}, "nominal_atomic_percent": {"As": 43, "Si": 9, "Te": 48.0}, "method": "One small cell of this glass, which a learned potential quenched from the melt. r²SCAN-D3 in the DFT code relaxed the atoms without spin, in a cell whose volume the potential had set, and HSE06 was run on the result. A gap lies between a cell's highest filled and lowest empty levels at Γ. The gap without tail states leaves about four orbitals per hundred atoms out of each band. The formation energy is from the elements' crystals, with no correction. The quench is many orders of magnitude faster than any real melt's, and the glass has no hydrogen or pores, so a deposited film may be denser or lighter. This composition may crystallise or unmix when it is really melted. In tests r²SCAN-D3 lowered the potential's resting cells by 20 to 75 meV/atom, so the potential's structures are approximate.", "check_against_measurements": "None of these values has been checked against measurements.", "atoms_in_the_cell": {"As": 34, "Si": 7, "Te": 38}, "shows_crystalline_order": false, "formation_energy_ev_per_atom": 0.089, "r2scan_gap_ev": 0.655, "r2scan_gap_without_tail_states_ev": 1.107, "hse06_gap_ev": 0.969, "hse06_gap_without_tail_states_ev": 1.469, "relaxation": {"converged": true, "steps": 14, "energy_change_ev": -2.178, "largest_force_left_ev_per_angstrom": 0.062}, "structure_from_the_learned_potential": {"cubic_cell_side_angstrom": 13.597, "positions_angstrom": {"As": [[0.323, 0.142, 1.951], [4.114, 10.192, 9.656], [10.57, 2.022, 3.075], [4.583, 2.803, 12.297], [11.825, 2.367, 10.352], [2.606, 3.204, 1.828], [4.087, 13.337, 3.155], [12.476, 3.614, 2.826], [5.374, 9.483, 13.153], [0.474, 3.355, 9.836], [1.083, 12.632, 5.626], [5.258, 7.494, 11.292], [0.875, 2.134, 3.283], [11.155, 0.096, 13.224], [0.84, 1.473, 8.232], [7.603, 11.482, 3.888], [0.433, 8.815, 7.193], [5.354, 0.393, 12.12], [5.106, 11.221, 4.021], [12.878, 0.163, 9.726], [7.339, 10.151, 11.804], [10.026, 2.058, 0.623], [6.47, 6.858, 4.859], [3.366, 4.993, 9.264], [5.054, 12.189, 6.284], [2.391, 6.565, 3.849], [1.781, 7.782, 10.491], [3.242, 6.033, 11.536], [12.895, 10.137, 2.856], [4.19, 0.752, 5.422], [2.64, 12.045, 8.971], [8.722, 6.261, 4.021], [10.704, 2.245, 8.091], [5.558, 7.84, 2.735]], "Si": [[6.414, 1.584, 5.084], [2.867, 11.417, 6.673], [1.86, 12.463, 3.362], [3.663, 10.543, 11.965], [5.673, 4.629, 4.71], [6.614, 6.165, 12.737], [8.157, 12.074, 12.985]], "Te": [[11.985, 8.32, 13.1], [8.806, 7.193, 13.46], [10.09, 8.281, 5.163], [6.363, 11.523, 9.796], [1.905, 10.06, 2.595], [1.545, 5.597, 1.535], [11.006, 9.102, 8.772], [6.762, 3.511, 6.809], [5.638, 6.282, 8.812], [0.367, 10.776, 9.121], [11.824, 13.36, 3.501], [8.318, 0.025, 5.402], [10.892, 10.214, 11.314], [12.098, 3.621, 0.225], [9.277, 0.043, 11.363], [1.934, 2.582, 12.966], [5.214, 5.719, 1.182], [6.494, 2.951, 2.98], [8.0, 9.878, 6.005], [12.776, 2.531, 6.478], [1.597, 9.244, 12.653], [10.138, 11.575, 0.875], [9.356, 4.47, 5.834], [13.037, 6.572, 10.825], [9.752, 5.417, 10.635], [3.038, 12.884, 12.672], [12.891, 10.614, 5.532], [3.205, 4.433, 5.213], [4.23, 2.56, 9.708], [2.954, 8.901, 6.468], [7.407, 4.034, 11.647], [13.567, 6.53, 5.003], [8.72, 7.425, 8.982], [12.33, 7.535, 2.655], [13.316, 5.293, 8.226], [10.987, 13.24, 8.007], [7.873, 8.94, 1.891], [6.654, 13.524, 0.786]]}}, "structure_relaxed_by_dft": {"cubic_cell_side_angstrom": 13.597, "positions_angstrom": {"As": [[0.475, 0.091, 1.94], [4.138, 10.3, 9.695], [10.755, 2.08, 3.232], [4.407, 2.754, 12.166], [11.395, 2.324, 10.316], [2.77, 3.164, 1.921], [4.053, 13.298, 3.228], [12.699, 3.59, 2.856], [5.406, 9.354, 13.074], [0.085, 3.18, 9.933], [0.971, 12.593, 5.695], [5.449, 7.711, 11.133], [1.015, 2.079, 3.307], [10.896, 0.321, 13.461], [0.533, 1.55, 8.117], [7.631, 11.287, 4.047], [0.356, 9.07, 7.493], [4.971, 0.329, 11.976], [5.155, 11.16, 4.066], [12.678, 0.174, 9.683], [7.487, 10.073, 11.985], [9.983, 2.387, 0.854], [6.368, 6.827, 4.469], [3.633, 5.367, 9.074], [5.035, 12.101, 6.347], [2.576, 6.585, 3.967], [1.851, 7.854, 10.544], [3.484, 6.204, 11.414], [12.773, 9.734, 2.408], [4.319, 0.714, 5.503], [2.694, 12.221, 9.023], [8.692, 6.24, 3.886], [10.32, 2.097, 8.071], [5.816, 7.515, 2.058]], "Si": [[6.551, 1.474, 5.071], [2.801, 11.482, 6.781], [1.834, 12.35, 3.461], [3.715, 10.607, 12.023], [5.743, 4.547, 4.629], [6.878, 6.132, 12.275], [7.946, 12.122, 13.071]], "Te": [[12.102, 8.609, 0.074], [9.2, 6.776, 12.996], [9.883, 8.353, 5.008], [6.623, 11.189, 9.707], [1.873, 9.965, 2.559], [1.843, 5.604, 1.616], [10.789, 9.564, 9.38], [6.858, 3.506, 6.769], [5.812, 6.421, 8.075], [0.447, 10.935, 9.418], [11.952, 13.341, 3.427], [8.424, 13.461, 5.353], [10.955, 10.59, 11.942], [12.213, 3.695, 0.281], [9.21, 13.548, 11.437], [1.928, 2.731, 13.036], [5.734, 5.263, 0.738], [6.624, 2.849, 2.964], [7.851, 9.744, 6.228], [12.374, 2.673, 6.534], [1.797, 9.179, 12.806], [9.693, 12.027, 1.302], [9.246, 4.747, 6.044], [13.212, 6.592, 11.056], [9.77, 5.289, 9.874], [2.748, 12.819, 12.763], [12.852, 10.618, 5.667], [3.286, 4.331, 5.175], [3.871, 2.77, 9.6], [2.833, 8.976, 6.703], [7.441, 4.082, 10.908], [0.188, 6.616, 5.184], [8.537, 7.745, 9.114], [12.312, 7.141, 2.942], [13.213, 5.317, 8.558], [10.791, 13.086, 8.047], [8.288, 8.388, 1.493], [6.286, 13.572, 0.617]]}}, "run_times": ["a learned potential's quench at 0.5 K/ps in LAMMPS, 4 melts to a run, 4 runs (400 atoms): 5,514 to 5,578 s each on 4 vCPUs (AMD EPYC).", "a learned potential's quench of 6 small cells in LAMMPS (79 atoms): 197 s on 4 vCPUs (AMD EPYC).", "r²SCAN-D3 relaxation, 6 runs (79 atoms): 157 to 510 s each on 16 vCPUs (AMD EPYC).", "r²SCAN-D3 single point, 6 runs (79 atoms): 9 to 17 s each on 16 vCPUs (AMD EPYC, Intel Xeon).", "HSE06 single point, 6 runs (79 atoms): 27 to 56 s each on 16 vCPUs (AMD EPYC, Intel Xeon)."]}